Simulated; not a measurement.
{"property": "cleavage with guests", "host": "Al", "host_structure": "fcc", "plane": "(1 1 1)", "guest": "Pd on Al sites", "coverage": "3.63 per nm², which is 1 in 4 of the plane's own cells", "series": ["The cleavage of fcc Al on (1 1 1), with guests on Al sites, 1 in 4 cells", "The cleavage of fcc Al on (1 1 1), with Pd on Al sites"], "definition": "The guests lie in an ordered sheet at the cut. The work of separation is the energy to part the crystal at a cut, per unit area, and so is the sum of the two new faces' energies. The rigid one moves the two sides apart with no atom relaxed, and the traction is its slope with the opening. The relaxed work's change for each guest is the guest's energy on the new face less that in the crystal, which is the segregation energy in Rice and Wang's theory of embrittlement. A negative one weakens the crystal. The number of guests is fixed, as in a fast fracture, and every cell is neutral. The relaxed work takes them from their lowest form in the crystal to their lowest on a face, and the rigid one parts the crystal as it has relaxed around them. The rigid values are those of one cut. The cut one layer further along, or one that leaves the guests on the other half, can be weaker. Other defects of the same atoms in the crystal, such as an interstitial guest beside a vacancy, weren't searched, and may be lower. The z axis is the plane's normal, so a slab's upper face is (1 1 1).", "method": "r²SCAN in VASP 6.6.1 (a patched build), on 28 sites that are 16.1 Å thick, in a cell of 5.64 × 5.64 Å at 60°, with about 12.5 Å of vacuum once they're apart. The learned potential PET-MAD ranked the plane's cuts, of which r²SCAN's lowest was taken, and searched the clean faces for a reconstruction in this cell. It then relaxed the guest from the faces' outermost Al sites, and from each sort of Al site in the crystal, in 22 relaxations. r²SCAN relaxed the lowest forms, and every value and structure here is DFT's. In the crystal the plane's lattice and the cell's lean were held, and its height relaxed on the coarser mesh, so the traction at no opening isn't quite zero. Moments were tried with the guest in the crystal and on a face. Proposed forms in which a layer peels off, or a whole dense plane of a clean face slides onto other sites, were left out, since in a metastable crystal they begin another phase. The slab's middle, with 4 of its atoms, was held as in the crystal. The rest was relaxed on 48 k-points, and the energy is on 121 k-points, with Methfessel–Paxton smearing of 0.4 eV and, where its faces differ, a dipole correction. A relaxation had that only if the slab has a gap and its two vacuum levels differ by over 1 eV. The closed cell has the same points in the plane, and its cut was opened by lengthening its third vector, with fewer points along that as it opens, which can move the curve's tail by up to 3% of the work. All values are from plane waves to 600 eV and the PAW datasets Al and Pd_sv_GW. Stresses were corrected for the basis's Pulay stress. The clean cells were run without spin. PBEsol, RPBE and r²SCAN+rVV10 repeated the key energies, and the traction at r²SCAN's peak, as single points on its structures, strained to their own lattices, but for r²SCAN+rVV10, which is on r²SCAN's. The other functionals had the starting moments of r²SCAN's magnetic states, and tried no others. Bader's charges are from critic2. Neighbours are listed out to 3.44 Å, or to 1.22 times the nearest one's distance if that is more, and gaps are those on the k-mesh. There is no spin–orbit coupling, zero-point motion or temperature.", "known_errors": "On the cases calculated so far, the main method missed its check against published measurements, most of them taken from abstracts or at second hand: against solutes' measured enthalpies of segregation to elements' surfaces, the sign was right in 63 of 69. The size was off by 85% (0.33 eV) at the median of 30, and typically 1.7 times the measured one, and the order was right in 87% of the pairs whose measurements differ by over 30%. In a few tests, a finer k-mesh, a thicker slab or single points in a second code, our DFT code, moved a guest's change in the relaxed work by about 0.01 eV, or under 1% of its cell's work. A harder search of 9 random cases moved none by over 0.01 eV. Those forms are included, but a face, or a guest on a site, may have a lower one too. The changes in the rigid work and the traction depend far more on the guest's form, and on how it lies to the cut: with N in AlN, two equally low forms give the first as 0.0 and −1.0 eV. ", "change_in_the_relaxed_work_eV_per_guest": {"r2SCAN": -0.09, "PBEsol": 0.0, "RPBE": -0.08, "r2SCAN+rVV10": -0.05}, "agreement_on_that_change": "A method is within 0.03 eV of zero, so the sign is unsure. The methods span 0.09 eV, or 164% of their mean size.", "change_in_the_relaxed_work_percent": {"r2SCAN": -2.8, "PBEsol": 0.0, "RPBE": -3.0, "r2SCAN+rVV10": -1.3}, "change_in_the_rigid_work_eV_per_guest": {"r2SCAN": 0.02, "PBEsol": 0.14, "RPBE": 0.02, "r2SCAN+rVV10": 0.07}, "change_in_the_peak_traction_percent": {"r2SCAN": 3.1, "PBEsol": 9.0, "RPBE": 4.4, "r2SCAN+rVV10": 3.8}, "agreement_on_the_traction's_change": "The methods agree on the sign. They span 5.9 percentage points, or 116% of their mean size.", "relaxed_work_of_separation_J_per_m2": {"with_guests": {"r2SCAN": 1.837, "PBEsol": 1.955, "RPBE": 1.469, "r2SCAN+rVV10": 2.17}, "clean": {"r2SCAN": 1.89, "PBEsol": 1.954, "RPBE": 1.514, "r2SCAN+rVV10": 2.2}}, "peak_traction_GPa": {"with_guests": {"r2SCAN": 14.0, "PBEsol": 13.2, "RPBE": 11.3, "r2SCAN+rVV10": 14.5}, "clean": {"r2SCAN": 13.6, "PBEsol": 12.1, "RPBE": 10.8, "r2SCAN+rVV10": 14.0}}, "cut": {"bonds_broken_in_the_cell": "12 Al–Al of 2.82 Å", "outermost_atoms": "4 Al on both faces", "gap_between_its_atomic_planes_ang": 2.3}, "perfect_crystal_r2SCAN": {"space_group": "Fm-3m (225)", "conventional_cell_to_which_the_indices_refer": {"a_ang": 3.988}, "atoms": [{"element": "Al", "neighbours_ang": "12 Al at 2.820", "bader_charge_e": 0.0}]}, "guest_in_the_crystal_r2SCAN": {"distance_from_the_cut's_middle_ang": 1.12, "neighbours_ang": "6 Al at 2.776, 6 Al at 2.820", "bader_charge_e": -1.83, "expansion_along_the_normal_ang": -0.07, "starts_on_the_coarser_mesh": [{"start": "one of the search's", "ended": "as the one given"}], "structure": {"cell_ang": [[5.64, 0.0, 0.0], [2.82, 4.884, 0.0], [-2.82, -1.628, 16.045]], "atoms_ang": ["Al 1.410 0.814 1.149", "Al 2.823 1.630 3.410", "Al 4.230 2.442 5.729", "Al 5.639 3.256 8.025", "Al 7.050 4.070 10.329", "Al 8.460 4.885 12.650", "Al 2.820 3.256 1.103", "Al 4.230 4.067 3.410", "Al 5.639 4.885 5.729", "Al 7.050 5.700 8.025", "Al 8.463 6.511 10.343", "Al 9.870 7.326 12.650", "Al 11.280 8.141 14.899", "Al 4.230 0.814 1.103", "Al 5.637 1.630 3.410", "Al 7.050 2.441 5.729", "Al 8.461 3.256 8.025", "Al 9.870 4.073 10.343", "Al 11.280 4.885 12.650", "Al 12.690 5.699 14.899", "Al 5.640 3.256 1.103", "Al 7.050 4.070 3.424", "Al 8.461 4.885 5.729", "Al 9.870 5.699 8.024", "Al 11.277 6.511 10.343", "Al 12.690 7.327 12.605", "Al 14.100 8.141 14.899", "Pd 9.870 5.699 14.899"]}}, "guest_on_a_face_r2SCAN": {"face": "upper", "height_over_the_host's_outermost_atom_ang": -0.24, "neighbours_ang": "3 Al at 2.625, 4 Al at 2.827, 2 Al at 2.836", "bader_charge_e": -1.77, "work_function_eV": {"upper_face": 4.15, "lower_face": 4.04}, "starts_on_the_coarser_mesh": [{"start": "one of the search's", "ended": "as the one given"}], "structure": {"cell_ang": [[5.64, 0.0, 0.0], [2.82, 4.884, 0.0], [0.0, 0.0, 26.3]], "atoms_ang": ["Al 1.406 0.812 6.209", "Al 2.818 1.627 8.533", "Al 4.229 2.441 10.839", "Al 5.640 3.256 13.158", "Al 7.052 4.071 15.457", "Al 8.453 4.880 17.782", "Al 2.817 3.254 6.207", "Al 4.228 4.068 8.533", "Al 5.639 4.883 10.844", "Al 7.050 5.698 13.158", "Al 8.467 6.510 15.480", "Al 9.873 7.340 17.779", "Al 11.297 8.135 20.067", "Al 4.226 0.812 6.207", "Al 5.638 1.627 8.533", "Al 7.049 2.442 10.844", "Al 8.460 3.256 13.158", "Al 9.872 4.077 15.480", "Al 11.294 4.880 17.779", "Al 12.694 5.716 20.067", "Al 5.636 3.254 6.207", "Al 7.048 4.069 8.530", "Al 8.458 4.883 10.844", "Al 9.870 5.698 13.158", "Al 11.277 6.510 15.480", "Al 12.693 7.328 17.720", "Al 14.089 8.134 20.066", "Pd 9.880 5.704 19.830"]}}, "clean_slab_r2SCAN": {"work_function_eV": 4.08, "largest_move_from_the_crystal's_sites_ang": 0.04}, "rigid_opening_with_guests_r2SCAN": {"columns": ["opening_ang", "energy_J_per_m2", "traction_GPa"], "rows": ["0 | 0.0 | -0.04", "0.25 | 0.17 | 11.6", "0.45 | 0.434 | 14.0", "0.65 | 0.711 | 13.2", "0.9 | 1.007 | 10.4", "1.4 | 1.404 | 5.77", "2.2 | 1.708 | 2.39", "apart | 1.905 | –"]}, "rigid_opening_clean_r2SCAN": {"columns": ["opening_ang", "energy_J_per_m2", "traction_GPa"], "rows": ["0 | 0.0 | 0.33", "0.25 | 0.172 | 11.3", "0.45 | 0.427 | 13.6", "0.65 | 0.695 | 12.9", "0.9 | 0.986 | 10.3", "1.4 | 1.387 | 5.84", "2.2 | 1.692 | 2.41", "apart | 1.893 | –"]}, "run_times": ["r²SCAN relaxation of the crystal, in VASP (1 atoms): 97 s on 16 vCPUs (AMD EPYC).", "a search of cuts and their faces on the learned potential PET-MAD (7 atoms): 77 s on 16 vCPUs (AMD EPYC).", "r²SCAN relaxation of a slab, in VASP (7 atoms): 46 s on 16 vCPUs (AMD EPYC).", "r²SCAN relaxation of a slab, from a shake, in VASP (7 atoms): 198 s on 16 vCPUs (AMD EPYC).", "a search of faces in a wider cell on the learned potential PET-MAD (28 atoms): 206 s on 16 vCPUs (AMD EPYC).", "r²SCAN relaxation of a slab, in VASP, 2 runs (28 atoms): 111 to 1,117 s each on 32 vCPUs (AMD EPYC, Intel Xeon).", "r²SCAN relaxation of a slab, from a shake, in VASP (28 atoms): 769 s on 32 vCPUs (AMD EPYC).", "a search of a guest's sites on the learned potential PET-MAD (28 atoms): 67 s on 16 vCPUs (AMD EPYC).", "r²SCAN single point of the closed cell, in VASP, 3 runs (28 atoms): 97 to 410 s each on 32 vCPUs (AMD EPYC, Intel Xeon).", "r²SCAN single point of a slab, in VASP, 4 runs (28 atoms): 180 to 785 s each on 32 vCPUs (AMD EPYC, Intel Xeon).", "r²SCAN single point of a partly opened cut, in VASP, 12 runs (28 atoms): 197 to 457 s each on 32 vCPUs (AMD EPYC, Intel Xeon).", "PBEsol relaxation of the crystal, in VASP (1 atoms): 20 s on 16 vCPUs (AMD EPYC).", "PBEsol single point of the closed cell, in VASP, 2 runs (28 atoms): 165 to 187 s each on 32 vCPUs (AMD EPYC).", "PBEsol single point of a slab, in VASP, 4 runs (28 atoms): 73 to 399 s each on 32 vCPUs (AMD EPYC, Intel Xeon).", "PBEsol single point of a partly opened cut, in VASP, 2 runs (28 atoms): 100 to 212 s each on 32 vCPUs (AMD EPYC).", "RPBE relaxation of the crystal, in VASP (1 atoms): 23 s on 16 vCPUs (AMD EPYC).", "RPBE single point of the closed cell, in VASP, 2 runs (28 atoms): 101 to 234 s each on 32 vCPUs (AMD EPYC).", "RPBE single point of a slab, in VASP, 4 runs (28 atoms): 60 to 274 s each on 32 vCPUs (AMD EPYC).", "RPBE single point of a partly opened cut, in VASP, 2 runs (28 atoms): 137 to 265 s each on 32 vCPUs (AMD EPYC).", "r²SCAN+rVV10 single point of the closed cell, in VASP, 2 runs (28 atoms): 144 to 463 s each on 32 vCPUs (AMD EPYC, Intel Xeon).", "r²SCAN+rVV10 single point of a slab, in VASP, 4 runs (28 atoms): 183 to 712 s each on 32 vCPUs (AMD EPYC).", "r²SCAN+rVV10 single point of a partly opened cut, in VASP, 2 runs (28 atoms): 365 to 382 s each on 32 vCPUs (AMD EPYC).", "r²SCAN trial of moments, in VASP, 2 runs (28 atoms): 256 to 512 s each on 32 vCPUs (AMD EPYC, Intel Xeon).", "r²SCAN relaxation of the crystal with its guest, in VASP (28 atoms): 265 s on 32 vCPUs (AMD EPYC)."]}